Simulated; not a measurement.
{"series": "Core-level shifts of O in zinc-blende GaAs", "what_changes": "its site, its partner and the charge", "about": "These values are gathered from the members' own records, and the series may have further members that aren't given here. A pair of members is compared in the methods that have both. The methods disagree on it if two put it in opposite orders, each by more than any stated margin, and it's otherwise too close to tell if one is within that margin. Signs are counted likewise. A percentage is null where the mean size is within the margin. Agreement between methods doesn't show that they're right.", "quantities": [{"quantity": "its O 1s shift, against the line of O_As(+1) in the same crystal, in eV", "methods_and_checks": ["Each is a ΔSCF shift in VASP, with a whole core hole, on r²SCAN's structure in a cell of 216 sites, and is positive for a higher binding energy. A small v is a vacancy. This method missed its lab check: r²SCAN's shifts of hosts' atoms were a mean 56% off those measured for the same bonds at surfaces, at interfaces and in films, mostly too large at charged defects and too small at neutral ones, and its shifts of guests were 89% off. That of Si–H in silicon had the wrong sign, and no metal's line was checked. With one k-point, atoms that should be alike beside a deep defect in silicon can differ in their places and shifts, and the most shifted of them is the one given. This host's narrow gap probably gives it the same error."], "members": [{"member": "As_Ga–O_As(+1)", "note": "The O has 3 Ga at 1.99 to 2.00 Å. With the hole in the reference the far atoms feel only part of the charge that they do of a hole in the perfect crystal (73% in PBEsol). So some charge may have fallen towards that hole, or another final state may lie close by, and this shift is less sure.", "r²SCAN": -0.17, "HSE06": -0.17, "PBEsol": -0.12}, {"member": "As_Ga–O_As(-1)", "note": "The O has 2 Ga at 1.89 Å. With the hole in the reference the far atoms feel only part of the charge that they do of a hole in the perfect crystal (73% in PBEsol). So some charge may have fallen towards that hole, or another final state may lie close by, and this shift is less sure.", "r²SCAN": -1.51, "HSE06": -1.56, "PBEsol": -1.37}, {"member": "B_Ga–O_As(+1)", "note": "The O has 1 B at 1.32 Å and 1 Ga at 1.99 Å. With the hole in the reference the far atoms feel only part of the charge that they do of a hole in the perfect crystal (73% in PBEsol). So some charge may have fallen towards that hole, or another final state may lie close by, and this shift is less sure.", "r²SCAN": 0.33, "HSE06": 0.3, "PBEsol": 0.33}, {"member": "B_Ga–O_As(-1)", "note": "The O has 1 B at 1.31 Å and 1 Ga at 1.97 Å. With the hole in the reference the far atoms feel only part of the charge that they do of a hole in the perfect crystal (73% in PBEsol). So some charge may have fallen towards that hole, or another final state may lie close by, and this shift is less sure.", "r²SCAN": -0.18, "HSE06": -0.24, "PBEsol": -0.14}, {"member": "Be_Ga–O_As(0)", "note": "The O has 3 Ga at 2.01 Å. With the hole in the reference the far atoms feel only part of the charge that they do of a hole in the perfect crystal (73% in PBEsol). So some charge may have fallen towards that hole, or another final state may lie close by, and this shift is less sure.", "r²SCAN": -0.2, "HSE06": -0.21, "PBEsol": -0.19}, {"member": "Cu_Ga–O_As(-1)", "note": "The O has 3 Ga at 2.01 Å. With the hole in the reference the far atoms feel only part of the charge that they do of a hole in the perfect crystal (73% in PBEsol). So some charge may have fallen towards that hole, or another final state may lie close by, and this shift is less sure.", "r²SCAN": -0.42, "HSE06": -0.42, "PBEsol": -0.4}, {"member": "Ga_As–O_As(+1)", "note": "The O has 3 Ga at 1.98 to 2.01 Å. In the search for starts, another spin was too close to this closed shell to tell which is lower. With the hole the far atoms feel only part of the charge that they do of a hole in the perfect crystal (69% in PBEsol). So some charge may have fallen towards that hole, or another final state may lie close by, and this shift is less sure. With the hole in the reference the far atoms feel only part of the charge that they do of a hole in the perfect crystal (73% in PBEsol). So some charge may have fallen towards that hole, or another final state may lie close by, and this shift is less sure.", "r²SCAN": -0.1, "HSE06": -0.09, "PBEsol": -0.09}, {"member": "Ga_As–O_As(-1)", "note": "The O has 3 Ga at 2.01 to 2.03 Å. With the hole the far atoms feel only part of the charge that they do of a hole in the perfect crystal (71% in PBEsol). So some charge may have fallen towards that hole, or another final state may lie close by, and this shift is less sure. With the hole in the reference the far atoms feel only part of the charge that they do of a hole in the perfect crystal (73% in PBEsol). So some charge may have fallen towards that hole, or another final state may lie close by, and this shift is less sure.", "r²SCAN": -0.41, "HSE06": -0.41, "PBEsol": -0.4}, {"member": "Mg_Ga–O_As(-2)", "note": "The O has 2 Ga at 1.92 Å and 1 Mg at 1.99 Å. With the hole in the reference the far atoms feel only part of the charge that they do of a hole in the perfect crystal (73% in PBEsol). So some charge may have fallen towards that hole, or another final state may lie close by, and this shift is less sure.", "r²SCAN": -1.35, "HSE06": -1.41, "PBEsol": -1.23}, {"member": "Mg_Ga–O_As(0)", "note": "The O has 2 Ga at 1.97 Å and 1 Mg at 2.00 Å. With the hole in the reference the far atoms feel only part of the charge that they do of a hole in the perfect crystal (73% in PBEsol). So some charge may have fallen towards that hole, or another final state may lie close by, and this shift is less sure.", "r²SCAN": -0.37, "HSE06": -0.41, "PBEsol": -0.38}, {"member": "N_As–O_As(+1)", "note": "The O has 3 Ga at 2.01 to 2.02 Å. With the hole in the reference the far atoms feel only part of the charge that they do of a hole in the perfect crystal (73% in PBEsol). So some charge may have fallen towards that hole, or another final state may lie close by, and this shift is less sure.", "r²SCAN": -0.03, "HSE06": -0.04, "PBEsol": -0.03}, {"member": "O_As–H_i(+2)", "note": "The O has 1 H at 0.98 Å and 2 Ga at 2.05 to 2.06 Å. With the hole in the reference the far atoms feel only part of the charge that they do of a hole in the perfect crystal (73% in PBEsol). So some charge may have fallen towards that hole, or another final state may lie close by, and this shift is less sure.", "r²SCAN": 1.66, "HSE06": 1.69, "PBEsol": 1.5}, {"member": "O_As–H_i(0)", "note": "The O has 3 Ga at 1.99 Å. With the hole in the reference the far atoms feel only part of the charge that they do of a hole in the perfect crystal (73% in PBEsol). So some charge may have fallen towards that hole, or another final state may lie close by, and this shift is less sure.", "r²SCAN": -0.48, "HSE06": -0.48, "PBEsol": -0.41}, {"member": "O_As–O_As(+2)", "note": "The O has 3 Ga at 1.98 to 2.03 Å. With the hole in the reference the far atoms feel only part of the charge that they do of a hole in the perfect crystal (73% in PBEsol). So some charge may have fallen towards that hole, or another final state may lie close by, and this shift is less sure.", "r²SCAN": 0.21, "HSE06": 0.22, "PBEsol": 0.2}, {"member": "O_As–Si_As(0)", "note": "The O has 3 Ga at 2.02 Å. With the hole in the reference the far atoms feel only part of the charge that they do of a hole in the perfect crystal (73% in PBEsol). So some charge may have fallen towards that hole, or another final state may lie close by, and this shift is less sure.", "r²SCAN": -0.2, "HSE06": -0.2, "PBEsol": -0.19}, {"member": "O_As–Si_Ga(+2)", "note": "The O has 1 Si at 1.63 Å and 1 Ga at 1.99 Å. With the hole in the reference the far atoms feel only part of the charge that they do of a hole in the perfect crystal (73% in PBEsol). So some charge may have fallen towards that hole, or another final state may lie close by, and this shift is less sure.", "r²SCAN": 0.31, "HSE06": 0.29, "PBEsol": 0.28}, {"member": "O_As–Si_Ga(0)", "note": "The O has 1 Si at 1.62 Å and 1 Ga at 1.97 Å. With the hole in the reference the far atoms feel only part of the charge that they do of a hole in the perfect crystal (73% in PBEsol). So some charge may have fallen towards that hole, or another final state may lie close by, and this shift is less sure.", "r²SCAN": -0.33, "HSE06": -0.38, "PBEsol": -0.3}, {"member": "O_As–Sn_Ga(0)", "note": "The O has 3 Ga at 2.00 Å. With the hole in the reference the far atoms feel only part of the charge that they do of a hole in the perfect crystal (73% in PBEsol). So some charge may have fallen towards that hole, or another final state may lie close by, and this shift is less sure.", "r²SCAN": -0.57, "HSE06": -0.59, "PBEsol": -0.5}, {"member": "O_As–Zn_Ga(0)", "note": "The O has 3 Ga at 2.02 Å. With the hole in the reference the far atoms feel only part of the charge that they do of a hole in the perfect crystal (73% in PBEsol). So some charge may have fallen towards that hole, or another final state may lie close by, and this shift is less sure.", "r²SCAN": -0.18, "HSE06": -0.18, "PBEsol": -0.17}, {"member": "O_As–v_Ga(-2)", "note": "The O has 3 Ga at 2.00 Å. With the hole in the reference the far atoms feel only part of the charge that they do of a hole in the perfect crystal (73% in PBEsol). So some charge may have fallen towards that hole, or another final state may lie close by, and this shift is less sure.", "r²SCAN": -0.63, "HSE06": -0.64, "PBEsol": -0.6}, {"member": "O_i(-2)", "note": "The O has 4 Ga at 2.06 Å. With the hole in the reference the far atoms feel only part of the charge that they do of a hole in the perfect crystal (73% in PBEsol). So some charge may have fallen towards that hole, or another final state may lie close by, and this shift is less sure.", "r²SCAN": -2.42, "HSE06": -2.46, "PBEsol": -2.12}, {"member": "O_i(0)", "note": "The O has 1 As at 1.76 Å and 1 Ga at 1.83 Å. With the hole in the reference the far atoms feel only part of the charge that they do of a hole in the perfect crystal (73% in PBEsol). So some charge may have fallen towards that hole, or another final state may lie close by, and this shift is less sure.", "r²SCAN": -1.02, "HSE06": -1.08, "PBEsol": -0.92}], "agreement": {"margin": 0.1, "all methods": {"on_each_member's_sign": {"agree": 20, "disagree": 0, "too_close_to_tell": 2}, "on_each_pair's_order": {"agree": 197, "disagree": 0, "too_close_to_tell": 34}}, "HSE06 against r²SCAN": {"on_each_member's_sign": {"agree": 20, "disagree": 0, "too_close_to_tell": 2}, "on_each_pair's_order": {"agree": 200, "disagree": 0, "too_close_to_tell": 31}, "mean_difference": -0.0186, "mean_absolute_difference_as_percent_of_the_mean_size": 3.9, "mean_absolute_difference_in_changes_between_members_as_percent_of_their_mean_size": 3.7}, "PBEsol against r²SCAN": {"on_each_member's_sign": {"agree": 20, "disagree": 0, "too_close_to_tell": 2}, "on_each_pair's_order": {"agree": 199, "disagree": 0, "too_close_to_tell": 32}, "mean_difference": 0.0368, "mean_absolute_difference_as_percent_of_the_mean_size": 9.4, "mean_absolute_difference_in_changes_between_members_as_percent_of_their_mean_size": 10.3}}}]}